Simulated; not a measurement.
{"title": "Diffusion of F through Co, as an interstitial", "series": ["F in elemental metals, between the sites", "Light impurities in Co, between the sites"], "method": "Plane-wave PAW DFT in VASP 6.6.1, in a neutral periodic cell of the ideal crystal, of fixed size, with no spin–orbit coupling. The crystal is treated as wholly ferromagnetic, even above its Curie point, and RPBE leads since r²SCAN overstates such metals' magnetism. No other magnetic order was tried. The learned potentials PET-MAD-S 1.6 and PET-OMAD-S 1.0 proposed structures and shaped the optimiser's steps, and give none of the values. RPBE relaxed them with quicker settings: a coarse 3×3×2 k-mesh, a smearing of 0.2 eV, a cutoff of 400 eV, and softer PAW datasets, some with fewer semicore shells. Those also gave the guest's force constants, by central differences with the host held still. Its final energies are single points at 500 eV, with the recommended or harder datasets, on a 6×6×5 mesh in the coarse mesh's density (Harris's energy), extrapolated from a smearing of 0.1 eV to none. For those each structure was given any symmetry that it had within 0.1 Å, and stretched to those datasets' lattice, which was relaxed at 800 eV. r²SCAN and PBEsol gave single points at those structures on the coarse mesh, stretched to each one's own lattice, and take RPBE's correction for the mesh and its force constants. Each relaxed its own gases and elements.", "search": "Between them the potentials found 8 forms and tried 61 paths. RPBE's runs on those that could matter numbered 10 for single points, 3 for relaxations and 4 for searches for saddles. Each new saddle that converged was followed down to its ends. Twenty random cases were searched again, harder and from another seed but with the same potentials. They gave no path that was over 0.02 eV (1%) lower. The guest may push out a host atom that stays near, but the crystal has no other defect. In a real film, grain boundaries are often much faster than the lattice.", "definitions": "A migration barrier is the highest saddle of the lowest path found on which the guest can travel without end in those directions, over its lowest form. Directions are on the conventional cell's three axes. The diffusivity is a lone interstitial's, from harmonic transition-state theory for each hop found, summed over the crystal's network of them. It counts only the guest's own vibrations, and leaves out the host's, tunnelling, recrossing, expansion, melting and changes of phase. The theory fails where a barrier is under a few kT, and an error of 0.1 eV is 0.75 decades at 400 °C. The activation energy and D₀ are those of the tangent to ln D against 1/kT. The permeability is the interstitials' steady flux times a film's thickness, with 1 bar of each named gas on one side and no guest on the other. It assumes a dilute solution, surfaces in equilibrium with the gases, and that no compound of the guest forms, so under a reactive gas it's only a coefficient, to be scaled down to the guest's real activity. A relaxation volume is the defect's swelling of the crystal at a fixed shape: the rise in the cell's pressure times its volume, over the bulk modulus for an even scaling of the perfect crystal. A free crystal's can differ much where the crystal is anisotropic or its atoms shift under pressure, and a small one even in sign. The strain energy is roughly what the even swelling would release, and hasn't been taken off.", "known_errors": "We found no sound measurement for this sort of guest and host, so these values are unchecked. In tests, a still finer mesh moved barriers by up to 0.04 eV (3%) in eight cases, harder datasets at 600 eV by up to 0.01 eV (1%) in six, and a self-consistent density by as much in five. The fine mesh's own correction can be 0.2 eV (about 10%), so the path that the coarse one chose may not be quite the lowest. The cell's size wasn't tested. Relaxation volumes come from the coarse mesh, and were up to 12% off for five interstitials, and probably about 20% for copper's vacancy, though one doubtful test gave 50%. A hop that seemed to lie well under the highest had only one single point, which can miss its top.", "host": {"name": "Co", "structure": "hexagonal close-packed", "space_group": "P6_3/mmc (194)", "RPBE lattice constants, Å": [2.516, 2.516, 4.067], "RPBE bulk modulus, under a uniform stretch with no relaxation, GPa": 189, "supercell": "96 sites, about 10 Å or more from their images", "moment, μB per atom": {"RPBE": 1.67, "r²SCAN": 1.8, "PBEsol": 1.56}}, "traps": "In RPBE, a vacancy binds this guest by 2.70 eV. With vacancies in equilibrium, RPBE has only about 10^-8 of the guests as interstitials at 400 °C. So a measured diffusivity would be that much lower, unless the guest moves faster with vacancies, which wasn't calculated. Such traps lower the effective diffusivity, but not the steady permeation by interstitials.", "values": {"migration barrier in all three dimensions, eV": {"static": {"RPBE": 0.43, "r²SCAN": 0.41, "PBEsol": 0.56}, "with zero-point energies": {"RPBE": 0.42, "r²SCAN": 0.38, "PBEsol": 0.55}}, "agreement": "RPBE, r²SCAN and PBEsol put the lowest static barrier from 0.41 to 0.56 eV, a spread of 35% of RPBE's value. Only RPBE is at its own minimum and saddle, which may explain part of that.", "diffusivity": {"log₁₀ D, with D in m²/s": {"100 °C": {"RPBE": -12.3, "r²SCAN": -12.1, "PBEsol": -13.9}, "400 °C": {"RPBE": -9.7, "r²SCAN": -9.7, "PBEsol": -10.6}, "800 °C": {"RPBE": -8.6, "r²SCAN": -8.6, "PBEsol": -9.1}}, "activation energy at 400 °C, eV": {"RPBE": 0.42, "r²SCAN": 0.4, "PBEsol": 0.55}, "log₁₀ D₀ at 400 °C, with D₀ in m²/s": {"RPBE": -6.6, "r²SCAN": -6.7, "PBEsol": -6.5}}, "log₁₀ of the permeability, in atoms m⁻¹ s⁻¹": {"under F₂": {"100 °C": {"RPBE": -10.2, "r²SCAN": -0.7, "PBEsol": -14.6}, "400 °C": {"RPBE": 2.5, "r²SCAN": 7.7, "PBEsol": 0.0}, "800 °C": {"RPBE": 8.4, "r²SCAN": 11.7, "PBEsol": 6.9}}, "under HF and H₂": {"100 °C": {"RPBE": -45.9, "r²SCAN": -38.1, "PBEsol": -51.7}, "400 °C": {"RPBE": -17.5, "r²SCAN": -13.2, "PBEsol": -20.7}, "800 °C": {"RPBE": -4.2, "r²SCAN": -1.5, "PBEsol": -6.2}}}}, "the lowest form, in RPBE": {"form": "The guest lies 1.77 Å from the nearest site, which is one of Co.", "guest's nearest atoms' distances, Å": {"Co": [2.03, 2.03, 2.03, 2.03, 2.03, 2.03]}, "guest's Bader charge, e": -0.78, "guest's Bader volume, Å³": 7.6, "guest's moment, μB": 0.1, "change in the cell's moment, μB": 0.5, "quanta of the guest's vibrations, meV": [38, 44, 44], "relaxation volume, Å³": 14.8, "strain energy of the fixed cell, eV": 0.12, "atoms around the guest (x y z from it, Å)": "Co 0.00 1.67 -1.16; Co -1.45 -0.84 -1.16; Co 1.45 -0.84 -1.16; Co -1.45 0.84 1.16; Co 1.45 0.84 1.16; Co 0.00 -1.67 1.16; Co -2.54 1.47 -1.03; Co 2.54 1.47 -1.03; Co 0.00 -2.94 -1.03; Co 0.00 2.94 1.03; Co 2.54 -1.47 1.03; Co -2.54 -1.47 1.03; Co 0.00 1.46 3.07; Co -1.26 -0.73 3.07; Co 1.26 -0.73 3.07; Co -1.26 0.73 -3.07; Co 1.26 0.73 -3.07; Co 0.00 -1.46 -3.07"}, "the highest saddle for travel in all three dimensions, in RPBE": {"on a hop in which": "the guest moves 1.53 Å", "form": "The guest lies 1.46 Å from the nearest site, which is one of Co.", "guest's nearest atoms' distances, Å": {"Co": [1.91, 1.91, 1.92, 2.36, 2.39, 2.39, 2.41]}, "guest's Bader charge, e": -0.74, "guest's Bader volume, Å³": 7.8, "guest's moment, μB": 0.12, "change in the cell's moment, μB": 0.6, "quanta of the guest's vibrations across the path, meV": [54, 55], "relaxation volume, Å³": 16.4, "strain energy of the fixed cell, eV": 0.15, "atoms around the guest (x y z from it, Å)": "Co 1.60 -0.07 1.03; Co -1.60 -0.07 1.03; Co 0.00 0.89 -1.70; Co 0.00 2.21 0.81; Co 1.33 -1.49 -1.32; Co -1.33 -1.49 -1.32; Co 0.00 -2.27 0.83; Co 2.54 0.73 -1.28; Co -2.54 0.73 -1.28; Co 0.00 0.71 2.86; Co -1.27 2.92 -1.26; Co 1.27 2.92 -1.26; Co 2.53 2.19 0.76; Co -2.53 2.19 0.76; Co 1.25 -1.50 2.87; Co -1.25 -1.50 2.87; Co 2.54 -2.24 0.76; Co -2.54 -2.24 0.76"}, "path": {"about": "These hops can be repeated without end, with any steps between forms that differ by under 0.35 Å, which are taken to have no barrier and aren't listed. Energies here are RPBE's with the quicker settings, which can be 0.1 eV or more off, over form A, which is the lowest. A form with no energy wasn't fully relaxed in DFT, and its shape may be a learned potential's.", "forms": {"A": {"energy, eV": 0.0, "form": "The guest lies 1.77 Å from the nearest site, which is one of Co.", "guest's nearest atoms' distances, Å": {"Co": [2.03, 2.03, 2.03, 2.03, 2.03, 2.03]}}, "B": {"energy, eV": 0.1, "form": "The guest lies 1.49 Å from the nearest site, which is one of Co.", "guest's nearest atoms' distances, Å": {"Co": [1.91, 1.92, 1.92, 1.92]}}}, "hops": [{"from": "A", "to": "B", "in which": "the guest moves 1.53 Å", "top, eV": 0.43}, {"from": "B", "to": "A", "in which": "the guest moves 1.53 Å", "top, eV": 0.43}]}, "run_times": ["a perfect crystal, relaxed in r²SCAN in VASP, 2 runs (2 atoms): 189 to 415 s each on 32 vCPUs (AMD EPYC).", "a perfect crystal, relaxed in PBEsol in VASP, 2 runs (2 atoms): 140 to 154 s each on 32 vCPUs (AMD EPYC).", "a perfect crystal, relaxed in RPBE in VASP, 3 runs (2 atoms): 172 to 282 s each on 32 vCPUs (AMD EPYC).", "a reference gas, relaxed in r²SCAN in VASP, with its vibrations, 3 runs (2 atoms): 197 to 355 s each on 16 vCPUs (AMD EPYC, Intel Xeon).", "a reference gas, relaxed in PBEsol in VASP, with its vibrations, 3 runs (2 atoms): 142 to 195 s each on 16 vCPUs (AMD EPYC, Intel Xeon).", "a reference gas, relaxed in RPBE in VASP, with its vibrations, 3 runs (2 atoms): 90 to 153 s each on 16 vCPUs (AMD EPYC).", "single points in RPBE in VASP, with Bader charges by critic2, and RPBE's levels on the fine mesh, 4 runs (96 to 97 atoms): 3,977 to 8,254 s each on 32 vCPUs (AMD EPYC, Intel Xeon).", "a r²SCAN single point in VASP, on the coarse mesh, 4 runs (96 to 97 atoms): 3,938 to 9,660 s each on 16 vCPUs (AMD EPYC, Intel Xeon).", "a PBEsol single point in VASP, on the coarse mesh, 4 runs (96 to 97 atoms): 3,746 to 4,256 s each on 16 vCPUs (AMD EPYC, Intel Xeon).", "a search for forms and paths with the learned potential PET-MAD-S 1.6, which only proposes structures (97 atoms): 831 s on 8 vCPUs (AMD EPYC).", "a search for forms and paths with the learned potential PET-OMAD-S 1.0, which only proposes structures (97 atoms): 362 s on 8 vCPUs (AMD EPYC).", "the choice of the next runs, with any further paths from the learned potential PET-MAD-S 1.6, 8 runs: 1 to 250 s each on 4 vCPUs (AMD EPYC, Intel Xeon).", "a RPBE single point in VASP, to screen a proposed structure, 10 runs (97 atoms): 1,927 to 4,026 s each on 16 vCPUs (AMD EPYC, Intel Xeon).", "a RPBE relaxation in VASP, with the guest's force constants, 3 runs (97 atoms): 5,732 to 19,651 s each on 32 vCPUs (AMD EPYC, Intel Xeon).", "a RPBE search for a saddle in VASP, with the guest's force constants and a descent to its ends, 4 runs (97 atoms): 4,917 to 14,224 s each on 32 vCPUs (AMD EPYC, Intel Xeon)."]}